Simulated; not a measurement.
{"formula": "RaHg2F8", "space_group": "I422", "property": "effective masses", "method": {"name": "r²SCAN without spin–orbit coupling or phonons, as the bare bands' conductivity masses, averaged over each edge's carriers at 300 K", "program": "The DFT code and BoltzTraP2 26.3.1"}, "notes": ["A carrier's mass is the harmonic mean over directions.", "The distance to the next band is the least at one k-point, among the states within 0.1 eV of the edge.", "Spin–orbit coupling on its heavy atoms can change the masses markedly.", "The moments are held in their order, which a real crystal may have lost at 300 K. Another order, even of nearly the same energy, can halve or double a heavy mass.", "Values are capped at 50 mₑ. A heavier mass is only rough, and the interpolation's noise can make it far too light.", "The remaining notes are on the crystal's structure and ground state.", "Nearly all the compounds of Ra from which the hull is built are copies of like elements' compounds, so a missing competing phase is likelier than usual.", "With spin–orbit coupling a gap in r²SCAN is usually too narrow, so it needn't be nearer the real one than the gap without.", "r²SCAN can choose the wrong magnetic order, or give one to a crystal that really has none."], "caution": "Some of these results are doubtful; see the notes after them.", "structure": {"cell": {"a": 5.682, "c": 12.913}, "sites": [["Ra", "2a", 0, 0, 0], ["Hg", "4d", 0, 0.5, 0.25], ["F", "16k", 0.1856, 0.3069, 0.8566]], "relaxed_in": "r²SCAN", "starting_structure": "a guess, made by putting other elements into another crystal's structure, with its cell estimated from like compounds, by learned potentials and a fit to DFT's volumes"}, "values": {"electron_mass_mₑ": "over 50", "electron_masses_by_direction_mₑ": {"in the ab plane": "over 50", "along c": "over 50"}, "electron_density_of_states_mass_mₑ": 36, "effective_density_of_conduction_states_at_300_K_per_cm3": 5.3e+21, "distance_to_the_next_conduction_band_of_its_spin_eV": 0.0, "hole_mass_mₑ": "over 50", "hole_masses_by_direction_mₑ": {"in the ab plane": 45, "along c": "over 50"}, "hole_density_of_states_mass_mₑ": 23, "effective_density_of_valence_states_at_300_K_per_cm3": 2.8e+21, "distance_to_the_next_valence_band_of_its_spin_eV": 0.0}, "ground_state": {"method": "r²SCAN", "program": "dft", "energy_above_hull_meV_per_atom": 22, "magnetic_order": "antiferromagnetic"}, "notes_on_the_results": {"notes": ["Electrons: 64 mₑ in the ab plane and 1700 along c, with a harmonic mean of 94. Their density-of-states mass, with all bands and valleys, is 35.7 mₑ. At the edge's own wavevector, the next band of its spin lies 0.02 eV higher. Among the states within 0.1 eV of the edge, that vertical distance falls to zero.", "Holes: 44.8 mₑ in the ab plane and 580 along c, with a harmonic mean of 65. Their density-of-states mass, with all bands and valleys, is 23.2 mₑ. Two bands of one spin meet at the edge, to within 5 meV.", "The gap of these bands, 1.04 eV, is well under HSE06's, 2.34, so their edges may be other states than the real ones, or have other shapes.", "The magnetic cell is twice as large as the crystal's primitive cell. That folds the bands, so the next band can be the same one, brought from another wavevector.", "The remaining notes are on the crystal's structure and ground state.", "At its size, the gap in r²SCAN is typically 20 to 40% too narrow, by our tests, and can be under half the real one."], "on_the_method": {"known_error": "We have no test on magnets or on bands as narrow as its electrons' and holes', whose masses depend strongly on the functional, and whose real carriers often hop as small polarons."}}, "run_times": {"this_property": ["r²SCAN single point with band energies, 5 runs (22 atoms, 100 k-points, spin-polarised): from 15 s (bands at 1 k-point) to 4.0 min (bands at 320 k-points) on 16 vCPUs, summing to 8.1 min.", "BoltzTraP2, band interpolation and Boltzmann transport (22 atoms, 8 bands, 29 irreducible k-points): 5 s on 4 vCPUs (AMD EPYC).", "Together these used 2.2 vCPU-hours."]}}